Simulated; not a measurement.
{"title": "Electromigration barriers: the Al antisite with a vacancy in Al3Li", "crystal": {"formula": "Al3Li", "structure": "L12", "space group": "Pm-3m (221)", "r²SCAN conventional cell's edges in Å, and its angles": [4.001, 4.001, 4.001, 90.0, 90.0, 90.0]}, "method": "Plane-wave PAW DFT in our DFT code, in a periodic cell of 108 sites, at the perfect crystal's lattice at 0 K, with no spin–orbit coupling or zero-point energy. The learned potential PET-MAD proposed the starting structures, and gives none of the values. Structures and vibrations are r²SCAN's, without spin, with 0.25 eV of Gaussian smearing and k-points about 0.26 Å⁻¹ apart. Energies are single points on an interpolated mesh that is three times as fine, extrapolated from 0.15 eV of smearing to none, each with a search for lower electronic and magnetic states at 0.37 Å⁻¹. PBEsol and RPBE take those structures, scaled to their own volumes of the crystal. The smooth cutoff's middle is 360 eV in r²SCAN and 360 eV in the others. Each energy is corrected to zero pressure, by r²SCAN's stress and bulk modulus. The vibrations of form 2, the saddle of hop 9, the saddle of hop 11, the saddle of hop 13, the saddle of hop 14, the saddle of hop 15 and the saddle of hop 16 were run separately, in 34 minutes on an H100, and aren't among its listed runs.", "lab_check": "This method missed its lab check. The main method differed from the measured values of 12 energies of vacancies' formation and migration by 12% on average; 5 elements' activation energies of self-diffusion by 3% on average; 5 elements' diffusion coefficients at high temperatures by a factor of 6.9 on average (all too low); 7 tracers' activation energies in compounds by 27% on average (5 too high); and 4 tracers' diffusion coefficients in compounds by a factor of 110 on average (all too low). Those are in Al, Co, Cu, Mo, MoSi2, Ni2Si, Ni3Al, NiAl, TiAl and W, and we found no firm value for Ru, Rh or Ir. Only the compounds' tracers were outside our limits. Compounds were taken as exactly stoichiometric, though a slight excess of one element can move their energies by more than these misses.", "our_tests": "In r²SCAN, in five or six crystals of high symmetry, cells of over twice the size moved 24 single defects' formation energies by 2% on average (0.13 eV at most), and 10 vacancies' barriers by 2% (0.08 eV). One of those cells' 9 searches for an interstitial missed its lowest form, by 0.2 eV. Denser k-points moved such energies by under 1% on average, and prefactors by up to threefold. A second search, on another potential, repeated 20 of 20 defects' barriers, and VASP's single points differed on 13 by under 1% on average (0.04 eV at most). A search can still miss a lower form or route. ", "about": "As this defect travels it carries 1 Al atom with it and 2 Li atoms the other way. A migration barrier is the highest saddle of the lowest route found on which the defect advances without end, over the lowest form that has the same atoms, which needn't lie on that route. How much it carries depends on its number too, so the activation energy adds its formation energy, with atoms taken from or given to the bulk. That is an effective energy at 300 °C, with the chemical potentials that the bulk's single defects set at the exact composition. Rates are from classical harmonic transition-state theory, with the forms in equilibrium with each other, and are poor for barriers under about 0.15 eV. All methods use r²SCAN's vibrations of all the free atoms, in which any mode under 1.0 THz counts as that, but for a saddle's unstable one. Diffusion is that of a walk on the listed hops. A hop with no prefactor of its own takes that of r²SCAN's limiting one, and a form with no vibrations of its own takes the entropy of r²SCAN's lowest. The walk's count of parallel paths can be threefold off. The temperatures stand for a working chip, an accelerated test and the hottest step in making its wiring, at zero pressure. The current's force isn't calculated here. Lengths are in Å, volumes in Å³, charges in e and moments in μB. Bader charges are rough, and are left out where the program found their basins unstable.", "search": {"about": "The potential tried hops of near atoms of either element into an empty site, and of two in a chain where one alone fell back. The defect had to stay within about 5 Å across, with at most three further misplaced atoms or empty sites. It sought no saddle over 7 eV. r²SCAN screened the likely hops by single points, and refined the lowest routes by climbing-image elastic bands.", "on the potential": {"forms": 52, "elastic bands": 136}, "in r²SCAN": {"single points": 56, "relaxations": 13, "elastic bands": 16}}, "effective formation energy of its lowest form, eV": {"r²SCAN": 0.89, "PBEsol": 0.9, "RPBE": 0.8, "spread": "0.10 eV, or 12% of their mean size"}, "binding energy of form 1 against its parts far apart (Li vacancy and Al on Li's site), in eV, positive if bound": {"r²SCAN": 0.01, "PBEsol": 0.01, "RPBE": 0.01}, "supercell": [[12.0029, 0.0, 0.0], [0.0, 12.0029, 0.0], [0.0, 0.0, 12.0029]], "perfect crystal, in r²SCAN": {"Li": {"mean Bader charge": 0.85, "mean Bader volume": 3.3}, "Al": {"mean Bader charge": -0.28, "mean Bader volume": 20.2}}, "forms, with energies over each method's lowest": [{"form": 1, "energy, eV": {"r²SCAN": 0.0, "PBEsol": 0.0, "RPBE": 0.0}, "in r²SCAN": {"parts": [{"part": "Li vacancy", "neighbours": {"Al": "12 at 2.79"}, "neighbours in the perfect cell": {"Al": "12 at 2.83"}, "neighbours' mean Bader charges": {"Al": -0.21}}, {"part": "Al on Li's site", "neighbours": {"Al": "12 at 2.82 to 2.85"}, "Bader charge": 0.15, "Bader volume": 15.5}], "the parts' distances from each other, from an antisite's lattice site": [5.66], "structure": {"elements, in order": "Li25Al82", "positions": [[0.0002, 0.0082, 7.9841], [0.0, 4.0117, 0.0077], [0.0002, 0.0075, 4.0113], [0.0004, 4.0058, 7.9893], [0.0, 7.9848, 0.0083], [-0.0001, 7.9893, 4.0058], [0.0001, 7.9893, 7.9894], [4.0104, 0.0015, 0.0014], [3.9985, 0.0067, 4.0064], [4.0034, 0.0007, 7.9959], [3.9985, 4.0065, 0.0071], [3.9974, 4.0042, 4.0044], [3.9968, 4.0051, 7.9896], [4.0032, 7.996, 0.0012], [3.9968, 7.9894, 4.0053], [4.0033, 7.9961, 7.9964], [7.992, 0.0017, 0.0014], [8.0044, 0.0072, 4.0066], [7.9994, 0.0007, 7.9959], [8.0043, 4.0066, 0.0071], [8.0058, 4.0046, 4.0044], [8.0062, 4.0052, 7.9897], [7.9994, 7.9962, 0.0009], [8.0061, 7.9899, 4.0051], [7.9996, 7.9963, 7.9965], [2.0008, 2.0081, 0.0047], [2.0007, 0.005, 2.0078], [0.0001, 2.0321, 2.0318], [1.9775, 2.0313, 4.0031], [1.9959, 0.0043, 5.9977], [0.0004, 2.0285, 5.9726], [2.0004, 2.0083, 7.9948], [1.9999, 0.0034, 10.0022], [0.0, 2.0044, 10.0008], [1.9955, 5.9976, 0.0048], [1.9774, 4.0029, 2.032], [-0.0003, 5.9726, 2.0286], [1.974, 5.9712, 4.002], [1.9741, 4.0023, 5.9712], [0.0002, 5.9705, 5.9703], [1.9992, 5.9974, 7.9944], [2.003, 4.0037, 9.9984], [0.0002, 6.0004, 10.0034], [1.9995, 10.0025, 0.0031], [1.9999, 7.995, 2.0085], [-0.0001, 10.0014, 2.0039], [2.0028, 9.9981, 4.0036], [1.9992, 7.9941, 5.9974], [0.0001, 10.0029, 6.0003], [2.0027, 9.9984, 7.9974], [2.0026, 7.9976, 9.9984], [-0.0001, 10.0035, 10.0029], [6.0013, 2.0019, 0.0023], [6.0013, 0.0024, 2.0019], [3.9984, 2.0084, 2.0084], [6.0014, 2.0044, 4.0034], [6.0017, 0.0014, 6.0004], [3.9982, 2.0068, 5.9978], [6.0014, 2.0045, 7.9968], [6.0013, 0.0036, 10.0025], [4.0007, 2.0064, 9.9974], [6.0014, 6.0004, 0.0017], [6.0014, 4.0034, 2.0045], [3.998, 5.9979, 2.0069], [6.0015, 5.9997, 4.006], [6.0014, 4.0057, 5.9997], [4.0009, 5.9968, 5.9968], [6.0014, 6.0, 7.9939], [6.0013, 4.0035, 9.9988], [4.0003, 6.0002, 9.999], [6.0012, 10.0026, 0.0037], [6.0014, 7.9968, 2.0047], [4.0006, 9.9974, 2.0064], [6.0014, 9.9987, 4.0037], [6.0015, 7.9937, 6.0], [4.0004, 9.9987, 6.0002], [6.0014, 9.9989, 7.9963], [6.0012, 7.9963, 9.9991], [3.9984, 9.9987, 9.9985], [10.0019, 2.0082, 0.005], [10.0018, 0.0053, 2.0078], [8.0044, 2.0086, 2.0088], [10.026, 2.0317, 4.0034], [10.0072, 0.0044, 5.9979], [8.005, 2.0069, 5.9979], [10.0028, 2.0083, 7.9947], [10.0028, 0.0035, 10.0021], [8.0019, 2.0063, 9.9973], [10.0072, 5.9977, 0.0045], [10.0257, 4.0032, 2.0319], [8.0047, 5.998, 2.0067], [10.0282, 5.9717, 4.002], [10.029, 4.0025, 5.9716], [8.0021, 5.997, 5.9972], [10.004, 5.9976, 7.9945], [9.9998, 4.0037, 9.9981], [8.0025, 6.0003, 9.9987], [10.0029, 10.0026, 0.0033], [10.0029, 7.9953, 2.0082], [8.0018, 9.9978, 2.0063], [9.9999, 9.9985, 4.0034], [10.0038, 7.9943, 5.9975], [8.0025, 9.9987, 6.0001], [10.0002, 9.9984, 7.9975], [10.0004, 7.9978, 9.9984], [8.004, 9.9986, 9.9985], [-0.0008, 0.0149, 0.0136]]}}}, {"form": 2, "energy, eV": {"r²SCAN": 0.01, "PBEsol": 0.02, "RPBE": 0.01}, "in r²SCAN": {"parts": ["Li vacancy", "Al on Li's site"], "the parts' distances from each other, from an antisite's lattice site": [4.0], "its vibrations' entropy over form 1's, with thermal expansion, in k": 0.0, "its share of these defects at 300 °C": 0.29}}, {"form": 3, "energy, eV": {"r²SCAN": 0.41, "PBEsol": 0.39, "RPBE": 0.38}, "in r²SCAN": {"parts": ["Al vacancy", "Al on Li's site", "Al on Li's site"], "the parts' distances from each other, from an antisite's lattice site": [2.83, 2.83, 4.0]}}, {"form": 4, "energy, eV": {"r²SCAN": 0.44, "PBEsol": 0.39, "RPBE": 0.38}, "in r²SCAN": {"parts": ["Li vacancy", "Li on Al's site", "Al on Li's site", "Al on Li's site"], "the parts' distances from each other, from an antisite's lattice site": [2.83, 5.66, 4.0, 2.83, 2.83, 4.0]}}, {"form": 5, "energy, eV": {"r²SCAN": 0.44, "PBEsol": 0.41, "RPBE": 0.4}, "in r²SCAN": {"parts": ["Al vacancy", "Al on Li's site", "Al on Li's site"], "the parts' distances from each other, from an antisite's lattice site": [2.83, 2.83, 5.66]}}, {"form": 6, "energy, eV": {"r²SCAN": 0.46, "PBEsol": 0.42, "RPBE": 0.41}, "in r²SCAN": {"parts": ["Li vacancy", "Li on Al's site", "Al on Li's site", "Al on Li's site"], "the parts' distances from each other, from an antisite's lattice site": [2.83, 4.0, 4.0, 2.83, 2.83, 5.66]}}, {"form": 7, "energy, eV": {"r²SCAN": 0.46, "PBEsol": 0.45, "RPBE": 0.44}, "in r²SCAN": {"parts": ["Al vacancy", "Al on Li's site", "Al on Li's site"], "the parts' distances from each other, from an antisite's lattice site": [2.83, 4.9, 4.0]}}, {"form": 8, "energy, eV": {"r²SCAN": 0.48, "PBEsol": 0.43, "RPBE": 0.43}, "in r²SCAN": {"parts": ["Li vacancy", "Li on Al's site", "Al on Li's site", "Al on Li's site"], "the parts' distances from each other, from an antisite's lattice site": [2.83, 4.0, 5.66, 2.83, 4.9, 4.0]}}, {"form": 9, "energy, eV": {"r²SCAN": 0.48, "PBEsol": 0.46, "RPBE": 0.45}, "in r²SCAN": {"parts": ["Al vacancy", "Al on Li's site", "Al on Li's site"], "the parts' distances from each other, from an antisite's lattice site": [2.83, 4.9, 5.66]}}, {"form": 10, "energy, eV": {"r²SCAN": 0.51, "PBEsol": 0.46, "RPBE": 0.46}, "in r²SCAN": {"parts": ["Li vacancy", "Li on Al's site", "Al on Li's site", "Al on Li's site"], "the parts' distances from each other, from an antisite's lattice site": [2.83, 4.0, 4.0, 2.83, 4.9, 5.66]}}, {"form": 11, "energy, eV": {"r²SCAN": 0.8, "PBEsol": 0.72, "RPBE": 0.71}, "in r²SCAN": {"parts": ["Al vacancy", "Li on Al's site", "Al on Li's site", "Al on Li's site", "Al on Li's site"], "the parts' distances from each other, from an antisite's lattice site": [4.0, 2.83, 2.83, 4.9, 2.83, 2.83, 4.9, 4.0, 5.66, 4.0]}}, {"form": 12, "energy, eV": {"r²SCAN": 0.83, "PBEsol": 0.76, "RPBE": 0.74}, "in r²SCAN": {"parts": ["Al vacancy", "Li on Al's site", "Al on Li's site", "Al on Li's site", "Al on Li's site"], "the parts' distances from each other, from an antisite's lattice site": [2.83, 2.83, 2.83, 2.83, 2.83, 2.83, 4.9, 4.0, 5.66, 4.0]}}, {"form": 13, "energy, eV": {"r²SCAN": 0.83, "PBEsol": 0.77, "RPBE": 0.75}, "in r²SCAN": {"parts": ["Al vacancy", "Li on Al's site", "Al on Li's site", "Al on Li's site", "Al on Li's site"], "the parts' distances from each other, from an antisite's lattice site": [2.83, 2.83, 2.83, 4.9, 2.83, 2.83, 2.83, 4.0, 5.66, 4.0]}}], "hops, with energies likewise": [{"hop": 1, "from form": 6, "to form": 5, "moves": ["Li goes 2.73 Å along about ⟨01-1⟩, from Al's site to Li's site"], "saddle, eV": {"r²SCAN": 0.89, "PBEsol": 0.84, "RPBE": 0.81}}, {"hop": 2, "from form": 4, "to form": 3, "moves": ["Li goes 2.71 Å along about ⟨10-1⟩, from Al's site to Li's site"], "saddle, eV": {"r²SCAN": 0.86, "PBEsol": 0.8, "RPBE": 0.78}}, {"hop": 3, "from form": 8, "to form": 7, "moves": ["Li goes 2.71 Å along about ⟨1-10⟩, from Al's site to Li's site"], "saddle, eV": {"r²SCAN": 0.91, "PBEsol": 0.87, "RPBE": 0.84}}, {"hop": 4, "from form": 3, "to form": 2, "moves": ["Al goes 2.72 Å along about ⟨10-1⟩, from Li's site to Al's site"], "saddle, eV": {"r²SCAN": 0.91, "PBEsol": 0.79, "RPBE": 0.76}}, {"hop": 5, "from form": 7, "to form": 2, "moves": ["Al goes 2.7 Å along about ⟨110⟩, from Li's site to Al's site"], "saddle, eV": {"r²SCAN": 0.93, "PBEsol": 0.82, "RPBE": 0.79}}, {"hop": 6, "from form": 10, "to form": 9, "moves": ["Li goes 2.7 Å along about ⟨110⟩, from Al's site to Li's site"], "saddle, eV": {"r²SCAN": 0.92, "PBEsol": 0.87, "RPBE": 0.84}}, {"hop": 7, "from form": 9, "to form": 9, "moves": ["Al goes 2.81 Å along about ⟨01-1⟩, from Al's site to Al's site"], "saddle, eV": {"r²SCAN": 1.19, "PBEsol": 1.1, "RPBE": 1.07}}, {"hop": 8, "from form": 7, "to form": 3, "moves": ["Al goes 2.83 Å along about ⟨011⟩, from Al's site to Al's site"], "saddle, eV": {"r²SCAN": 1.17, "PBEsol": 1.06, "RPBE": 1.03}}, {"hop": 9, "from form": 9, "to form": 5, "moves": ["Al goes 2.83 Å along about ⟨101⟩, from Al's site to Al's site"], "saddle, eV": {"r²SCAN": 1.19, "PBEsol": 1.08, "RPBE": 1.05}, "r²SCAN Vineyard prefactor from form 1, THz": 13.0}, {"hop": 10, "from form": 9, "to form": 9, "moves": ["Al goes 2.88 Å along about ⟨011⟩, from Al's site to Al's site"], "saddle, eV": {"r²SCAN": 1.23, "PBEsol": 1.08, "RPBE": 1.07}}, {"hop": 11, "from form": 11, "to form": 10, "moves": ["Al goes 2.72 Å along about ⟨1-10⟩, from Li's site to Al's site"], "saddle, eV": {"r²SCAN": 1.31, "PBEsol": 1.15, "RPBE": 1.11}, "r²SCAN Vineyard prefactor from form 1, THz": 7.7}, {"hop": 12, "from form": 11, "to form": 8, "moves": ["Al goes 2.73 Å along about ⟨110⟩, from Li's site to Al's site"], "saddle, eV": {"r²SCAN": 1.32, "PBEsol": 1.16, "RPBE": 1.13}, "r²SCAN Vineyard prefactor from form 1, THz": 7.5}, {"hop": 13, "from form": 13, "to form": 6, "moves": ["Al goes 2.8 Å along about ⟨110⟩, from Li's site to Al's site"], "saddle, eV": {"r²SCAN": 1.32, "PBEsol": 1.15, "RPBE": 1.12}, "r²SCAN Vineyard prefactor from form 1, THz": 13.0}, {"hop": 14, "from form": 13, "to form": 4, "moves": ["Al goes 2.78 Å along about ⟨1-10⟩, from Li's site to Al's site"], "saddle, eV": {"r²SCAN": 1.32, "PBEsol": 1.14, "RPBE": 1.12}, "r²SCAN Vineyard prefactor from form 1, THz": 13.0}, {"hop": 15, "from form": 12, "to form": 8, "moves": ["Al goes 2.78 Å along about ⟨011⟩, from Li's site to Al's site"], "saddle, eV": {"r²SCAN": 1.31, "PBEsol": 1.12, "RPBE": 1.1}, "r²SCAN Vineyard prefactor from form 1, THz": 17.0}, {"hop": 16, "from form": 12, "to form": 10, "moves": ["Al goes 2.81 Å along about ⟨01-1⟩, from Li's site to Al's site"], "saddle, eV": {"r²SCAN": 1.35, "PBEsol": 1.16, "RPBE": 1.14}, "r²SCAN Vineyard prefactor from form 1, THz": 18.0}], "directions": {"in any direction": {"the hops in one period of r²SCAN's route, each in some orientation and sense": [12, 3, 8, 8, 3, 12, 11, 6, 9, 9, 6, 11], "limiting hop": {"r²SCAN": 12, "PBEsol": 13, "RPBE": 13}, "migration barrier, eV": {"r²SCAN": 1.32, "PBEsol": 1.15, "RPBE": 1.12, "spread": "0.20 eV, or 17% of their mean size"}, "form 1 isn't on this route, whose barrier from its own lowest form is, in eV": {"r²SCAN": 0.91, "PBEsol": 0.78, "RPBE": 0.75}, "activation energy, with its formation, eV": {"r²SCAN": 2.21, "PBEsol": 2.05, "RPBE": 1.92, "spread": "0.29 eV, or 14% of their mean size"}, "r²SCAN migration volume": 6.8, "rates": {"r²SCAN unstable mode, i THz": 3.6, "r²SCAN Vineyard prefactor from form 1, in the fixed cell, THz": 7.5, "prefactor with thermal expansion, as used, THz": 60.0, "prefactor in a method with another limiting hop or lowest form, from r²SCAN's vibrations of those, with thermal expansion, as used, THz": {"PBEsol": 58.0, "RPBE": 58.0}, "log10 of the passages over one such saddle each way, per second, over the number of defects in the lowest form": {"100 °C": {"r²SCAN": -4.1, "PBEsol": -1.7, "RPBE": -1.4, "spread": 2.7}, "300 °C": {"r²SCAN": 2.2, "PBEsol": 3.7, "RPBE": 3.9, "spread": 1.7}, "400 °C": {"r²SCAN": 3.9, "PBEsol": 5.2, "RPBE": 5.4, "spread": 1.5}}}, "log10 of the defect's own diffusion coefficient at 300 °C, in cm²/s": {"r²SCAN": -13.1, "PBEsol": -11.6, "RPBE": -11.3}, "limiting saddle, in r²SCAN": {"moving atoms": [{"element": "Al", "off the straight line": 0.02, "neighbours": {"Al": "4 at 2.61, 1 at 2.99, 1 at 3.08", "Li": "1 at 3.01, 1 at 3.07"}, "Bader charge": -0.52, "Bader volume": 23.5}], "structure": {"elements, in order": "Li25Al82", "positions": [[0.009, -0.0303, 8.0312], [0.0113, 4.0275, -0.0547], [1.8793, 2.0824, 4.0028], [0.0114, 4.0218, 8.0501], [0.0089, 7.9902, 0.0186], [-0.0008, 7.9598, 4.005], [0.0084, 7.9945, 7.9787], [4.0137, 0.0033, 0.0029], [4.0012, 0.0268, 4.0026], [4.0096, 0.0014, 7.9941], [4.0148, 4.0094, -0.0029], [3.9925, 3.9887, 4.0053], [4.0118, 4.0063, 7.9998], [4.0105, 7.9995, 0.0065], [3.9936, 7.9786, 4.0046], [4.0043, 8.0029, 7.9932], [7.9815, -0.0067, -0.0132], [8.0381, 0.0555, 4.003], [7.9825, -0.009, 8.0126], [7.9634, 4.0122, -0.0344], [8.0918, 3.9234, 4.0067], [7.9628, 4.0081, 8.0348], [7.9959, 8.0018, 0.0105], [8.0151, 7.9798, 4.005], [7.9993, 8.0063, 7.9901], [2.0194, 2.0022, -0.0305], [1.9958, 0.0079, 1.987], [-0.9585, 3.081, 4.0105], [-0.0696, 0.1272, 4.008], [1.9968, 0.006, 6.0131], [0.016, 1.9651, 6.157], [2.0196, 2.0013, 8.0286], [2.0167, -0.0079, 9.9972], [0.0102, 1.991, 9.9987], [2.009, 5.9971, 0.0018], [1.991, 4.0134, 1.9713], [0.0021, 5.9674, 2.015], [1.9665, 5.9324, 4.0026], [1.9851, 4.0134, 6.0335], [0.0004, 5.9625, 5.9871], [2.0105, 5.9955, 7.9968], [2.0226, 4.0111, 9.9955], [0.0112, 6.0129, 10.0008], [2.0125, 9.9969, 0.0104], [2.0039, 7.987, 2.0176], [0.0048, 9.9958, 2.0176], [1.9807, 10.0142, 4.0019], [2.0006, 7.9861, 5.9879], [0.0027, 10.0017, 5.9824], [2.0112, 10.0025, 7.9879], [2.0007, 8.002, 9.9984], [0.0043, 9.991, 10.0019], [5.9972, 1.9995, 0.0116], [6.0032, -0.0037, 2.003], [3.9938, 2.0174, 1.9869], [6.0191, 2.0084, 4.0023], [6.0013, -0.002, 5.9992], [3.9945, 2.0123, 6.0178], [5.9944, 2.0004, 7.9881], [5.9985, 0.0, 10.0027], [4.0209, 2.0038, 9.9953], [6.0004, 6.0024, 0.0076], [6.0135, 4.0034, 2.0104], [4.0063, 5.9966, 2.0111], [6.011, 5.9833, 4.0062], [6.0126, 4.0017, 5.9994], [4.0058, 5.9961, 5.9969], [5.9991, 6.0039, 7.992], [5.9913, 4.0037, 9.9997], [4.0091, 6.0027, 9.9984], [6.0008, 10.0082, 0.011], [6.0016, 7.9952, 2.0202], [3.9985, 9.997, 2.0184], [6.0071, 10.0026, 4.0023], [5.9999, 7.9927, 5.9854], [3.9985, 9.9992, 5.9869], [6.0002, 10.007, 7.9902], [6.0019, 8.0014, 10.0005], [4.0096, 10.0009, 9.9988], [9.992, 1.993, -0.0436], [10.0028, 0.0185, 1.964], [8.0007, 2.0, 1.9499], [12.0229, 1.9848, 1.8506], [9.9968, 0.016, 6.0363], [7.9966, 1.9944, 6.056], [9.9895, 1.9869, 8.0438], [10.0018, -0.0103, 10.0011], [7.9844, 2.0018, 9.9977], [9.9997, 6.0229, -0.0163], [9.9512, 4.022, 1.8457], [7.9983, 5.9986, 2.0099], [10.0517, 5.9035, 4.0028], [9.9476, 4.0233, 6.1694], [7.9944, 6.0007, 5.9999], [9.996, 6.0244, 8.0179], [9.9891, 4.014, 9.9962], [7.9886, 6.0108, 9.9983], [10.0022, 9.9999, 0.0161], [10.0069, 7.9902, 2.0184], [8.0028, 10.0015, 2.0123], [10.0091, 10.0187, 4.002], [10.0091, 7.9885, 5.9884], [8.0014, 10.0037, 5.9932], [10.0001, 10.0042, 7.982], [10.0108, 8.0126, 9.9989], [7.9978, 10.0057, 10.0012], [0.0152, -0.021, -0.0388]]}}}}, "for reference, copper's vacancy, calculated alike": {"migration barrier, eV": {"r²SCAN": 0.81, "PBEsol": 0.82, "RPBE": 0.69}, "activation energy, with its formation, eV": {"r²SCAN": 1.96, "PBEsol": 2.07, "RPBE": 1.68}}, "run_times": ["r²SCAN relaxation of the crystal, and its stresses in each functional, in our DFT code (4 atoms): 23 s on 16 vCPUs (AMD EPYC).", "r²SCAN relaxation in our DFT code (108 atoms): 10 s on 16 vCPUs (AMD EPYC).", "r²SCAN single point, with a search for lower electronic states, in our DFT code, 30 runs (107 to 108 atoms): 10 to 31 s each on one H200.", "PBEsol single point, with a search for lower electronic states, in our DFT code, 30 runs (107 to 108 atoms): 9 to 16 s each on one H200.", "RPBE single point, with a search for lower electronic states, in our DFT code, 30 runs (107 to 108 atoms): 9 to 18 s each on one H200.", "r²SCAN vibrations in our DFT code, 4 runs (107 to 108 atoms): 8 to 224 s each on one H200.", "search for forms and paths on a learned potential (107 atoms): 482 s on 16 vCPUs (Intel Xeon).", "r²SCAN single points on proposed structures in our DFT code, 10 runs (107 atoms): 7 to 15 s each on one H200.", "r²SCAN relaxation in our DFT code, 13 runs (107 atoms): 6 to 12 s each on one H200.", "r²SCAN climbing-image elastic band in our DFT code, 16 runs (107 atoms): 11 to 16 s each on one H200."]}